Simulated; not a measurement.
{"material": "P4₂/mnm RuO₂(110) on P-3m1 Ge₂Sb₂Te₅(0001)", "family": "metals on semiconductors and insulators", "design": {"substrate": "Ge2Sb2Te5", "film": "RuO2", "fit": 1}, "method": "One abrupt interface between two stoichiometric slabs in vacuum, at 0 K, with the film strained to the substrate. Indices are on the axes of each space group's standard setting. Each crystal was relaxed beforehand in r²SCAN+rVV10 in VASP. The learned potential PET-MAD ranked its faces and endings, and with D3 chose the arrangement, and but for magnetic metals and some other magnets set the film's thinning and inner displacements and each slab's far face, which DFT holds as they are. r²SCAN+rVV10 in our DFT code (PAW, 480 eV, dipole correction) relaxed up to 6 Å on each side of the interface, and the same atoms of each slab alone, for up to three pairs of endings. The values are those of the pair with the highest work of separation less the cost of its two cuts, which is the potential's less what the bare slabs gain in DFT. Band edges are those of the unstrained bulk crystals in HSE06, plus any spin–orbit shift from r²SCAN in VASP, lined up by the atoms' potentials in each slab's middle, and followed to the interface along any field there.", "check_against_measurements": {"summary": "The barriers were compared with published measurements on 249 pairs, whatever face was measured and with a pair's two barriers related by its measured gap, and were 0.45 eV off for electrons and 0.53 for holes (root mean square), with the largest misses on wide gaps. Their differences between two substrates under one metal beat predicting none, though for electrons only narrowly without the gaps of over 5 eV, but those between two metals on one substrate didn't: they were 0.44 eV off against 0.38, though 70% of those measured at 0.2 eV or more had the right sign. The works were compared with those of 62 pairs, mostly from liquid drops on ceramics or glass and then raised by 28% (the median by which the solid metals' calculated surface energies exceed their liquids' measured surface tensions), and were 0.76 J/m² too high on average, most of all on nitrides, SiC and diamond, and their differences were worse than predicting none (1.04 against 0.54 J/m²). The dipole is unchecked. Where two metals' barriers were calculated to differ by 0.65 eV or more, the measured difference was typically a third of that, so a ranking of metals is the calculation's, and may not hold in real contacts. The 25 electron barriers that were calculated at 0.6 eV or less, with 1.5 eV or more for holes, were 0.5 eV too low on average. About a fifth of the library was added after this comparison: most of its magnets, ordered alloys and semimetals, every crystal of over 24 atoms, and those with Pr, Nd or a noble gas. Eleven electron barriers with those metals, seven of them Cr's, were then 0.77 eV off, or 0.43 without Cr on BN, which was 2.2 eV too low. Three more were stopped unfinished.", "properties": {"electron barrier": {"bar": "missed, with an error in a change of substrate of 0.63 eV, against a bar of 0.40 and 1.31 for predicting no change", "least_change_taken_as_resolved": "0.65 eV"}, "hole barrier": {"bar": "missed, with an error in a change of substrate of 0.80 eV, against a bar of 0.40 and 1.71 for predicting no change", "least_change_taken_as_resolved": "0.8 eV"}}, "failed": {"a barrier's change between two metals on one substrate": "an error of 0.44 eV, against a bar of 0.40 and 0.38 for predicting no change", "work of separation": "an error in a change of 1.04 J/m², against a bar of 0.45 and 0.54 for predicting no change"}}, "known_limit": "Against measurements of liquid metals on crystals with a gap, this method's works of separation did worse than predicting no change. They are those of ideal, clean faces, and can be many times the measured ones, above all on diamond, SiC and nitrides.", "warnings": ["Spin–orbit coupling may close or invert Ge₂Sb₂Te₅'s gap, which these edges don't allow for, so they may be out by a few tenths of an eV.", "Ge₂Sb₂Te₅ is a small ordered cell, which stands for a crystal whose mixed atoms are usually disordered. Its gap and band edges may differ from a random one's by a few tenths of an eV.", "Nothing tests how far the two crystals would react in time, or whether this interface could be grown. Other faces, endings or oxygen contents can give very different values."], "caution": "Some of these results are doubtful; see the notes after them.", "substrate": {"formula": "Ge2Sb2Te5", "space_group": "P-3m1", "lattice_lengths_A": [4.243, 4.243, 17.33], "face": "(0001)", "cells_in_the_ending": 1, "outer_planes_before_relaxing": "Te, Sb at 1.7 Å", "on_the_relaxed_bare_face": "each element's outermost atom lies at a depth of 0.0 Å for Te, 1.7 Å for Sb and 5.4 Å for Ge", "hse06_gap_eV": 0.33, "r2scan_rvv10_gap_without_spin_orbit_coupling_eV": 0.37, "spin_orbit_coupling_included": true, "bare_ionisation_energy_eV": 4.66, "bare_electron_affinity_eV": 4.32}, "film": {"formula": "RuO2", "space_group": "P4_2/mnm", "lattice_lengths_A": [4.469, 4.469, 3.11], "face": "(110)", "cells_in_the_ending": 1, "outer_planes_before_relaxing": "O, Ru₂O₂ at 1.2 Å, O at 2.5 Å", "on_the_relaxed_bare_face": "each element's outermost atom lies at a depth of 0.0 Å for O and 1.1 Å for Ru", "note": "The lattice lengths are the unstrained crystal's, and the bare levels the strained film's.", "bare_work_function_eV": 5.5}, "fit": "5 cells of RuO₂(110) on 6 of Ge₂Sb₂Te₅(0001), with [1-1-2] along [11-20], in 93.6 Å² and 228 atoms; the film is strained by −0.4% and −4.4% in the plane and +1.0% along its normal", "values": {"electron_barrier_eV": 0.36, "hole_barrier_eV": -0.02, "work_of_separation_J_per_m2": 0.49, "shortest_distance_across_A": 2.37, "interface_dipole_eV": 0.82}, "standard_errors": {"electron_barrier_eV": 0.2, "hole_barrier_eV": 0.2, "interface_dipole_eV": 0.2}, "definitions": {"electron_barrier_eV": "The substrate's conduction edge less the Fermi level.", "hole_barrier_eV": "The Fermi level less the substrate's valence edge.", "work_of_separation_J_per_m2": "The energy to part the interface into two relaxed slabs, with the film still strained.", "shortest_distance_across_A": "The shortest distance between an atom of the substrate and one of the film.", "interface_dipole_eV": "How far joining raises the film's levels against the substrate's, from where a common vacuum level puts them.", "standard_errors": "Rough allowances for tied endings, a field in a slab, charge in r²SCAN's bands or a semimetal's gap on the k-mesh. They aren't statistical, and leave out the method's own error."}, "search": ["the learned potential PET-MAD, with D3's dispersion, relaxed 32 placings, and has a work of separation of 0.48 J/m² for this one", "Ge₂Sb₂Te₅ ends, before relaxing and in one cell of its face, in Te, Sb at 1.7 Å", "RuO₂ ends, before relaxing and in one cell of its face, in O, Ru₂O₂ at 1.2 Å, O at 2.5 Å"], "other_endings": [], "bonding": "shortest distance across 2.37 Å (O–Te, the film's atom first); contacts within 1.17 times their covalent radii and 0.7 Å of both atoms' shortest: O–Te 1.1 per nm² at 2.37 Å, Ru–Te 1.1 per nm² at 3.14 Å", "structure": {"cell_A": [[-8.487, 0.0, 0.0], [2.122, -11.024, 0.0], [0.0, 0.0, 60.48]], "symbols": "Te Sb Te Ge Te Ge Te Sb Te Te Sb Te Ge Te Ge Te Sb Te Te Sb Te Ge Te Ge Te Sb Te Te Sb Te Ge Te Ge Te Sb Te Te Sb Te Ge Te Ge Te Sb Te Te Sb Te Ge Te Ge Te Sb Te Te Sb Te Ge Te Ge Te Sb Te Te Sb Te Ge Te Ge Te Sb Te Te Sb Te Ge Te Ge Te Sb Te Te Sb Te Ge Te Ge Te Sb Te Te Sb Te Ge Te Ge Te Sb Te Te Sb Te Ge Te Ge Te Sb Te O Ru Ru O O O O Ru Ru O O O O Ru Ru O O O O Ru Ru O O O O Ru Ru O O O O Ru Ru O O O O Ru Ru O O O O Ru Ru O O O O Ru Ru O O O O Ru Ru O O O O Ru Ru O O O O Ru Ru O O O O Ru Ru O O O O Ru Ru O O O O Ru Ru O O O O Ru Ru O O O O Ru Ru O O O O Ru Ru O O O O Ru Ru O O O O Ru Ru O O O", "substrate_atoms": 108, "positions_from_the_learned_potential_A": [[-2.12, -6.12, 7.43], [-4.24, -7.35, 9.14], [-4.24, -4.9, 11.15], [-2.12, -6.12, 12.81], [-4.24, -7.35, 14.53], [-4.24, -4.9, 16.25], [-2.12, -6.12, 17.91], [-4.24, -7.35, 19.94], [-4.24, -4.9, 21.64], [-2.12, -6.12, 24.75], [-4.24, -7.35, 26.45], [-4.24, -4.9, 28.48], [-2.12, -6.12, 30.14], [-4.24, -7.35, 31.86], [-4.24, -4.9, 33.58], [-2.15, -6.17, 35.19], [-4.21, -7.35, 37.37], [-4.12, -4.86, 39.05], [-4.24, -2.45, 7.43], [-6.36, -3.67, 9.14], [-6.36, -1.22, 11.15], [-4.24, -2.45, 12.81], [-6.36, -3.67, 14.53], [-6.36, -1.22, 16.25], [-4.24, -2.45, 17.91], [-6.36, -3.67, 19.94], [-6.36, -1.22, 21.64], [-4.24, -2.45, 24.75], [-6.36, -3.67, 26.45], [-6.36, -1.22, 28.48], [-4.24, -2.45, 30.14], [-6.36, -3.67, 31.86], [-6.36, -1.22, 33.58], [-4.26, -2.4, 35.23], [-6.38, -3.66, 37.3], [-6.4, -1.2, 39.02], [-6.36, -6.12, 7.43], [0.01, -7.35, 9.14], [0.0, -4.9, 11.15], [-6.36, -6.12, 12.81], [-0.0, -7.35, 14.53], [-0.0, -4.9, 16.25], [-6.36, -6.12, 17.91], [-0.0, -7.35, 19.94], [-0.0, -4.9, 21.64], [-6.36, -6.12, 24.75], [-0.0, -7.35, 26.45], [-0.0, -4.9, 28.48], [-6.36, -6.12, 30.14], [-0.0, -7.35, 31.86], [-0.0, -4.9, 33.58], [-6.32, -6.1, 35.22], [-0.04, -7.38, 37.22], [-0.05, -4.95, 38.88], [0.0, -2.45, 7.43], [-2.12, -3.67, 9.14], [-2.12, -1.22, 11.15], [-0.0, -2.45, 12.81], [-2.12, -3.67, 14.53], [-2.12, -1.22, 16.25], [-0.0, -2.45, 17.91], [-2.12, -3.67, 19.94], [-2.12, -1.22, 21.64], [-0.0, -2.45, 24.75], [-2.12, -3.67, 26.45], [-2.12, -1.22, 28.48], [-0.0, -2.45, 30.14], [-2.12, -3.67, 31.86], [-2.12, -1.22, 33.58], [0.05, -2.48, 35.21], [-2.12, -3.71, 37.2], [-2.14, -1.25, 38.77], [0.0, -9.8, 7.43], [-2.12, -11.02, 9.14], [-2.12, -8.57, 11.15], [-0.0, -9.8, 12.81], [-4.24, -0.0, 14.53], [-2.12, -8.57, 16.25], [-0.0, -9.8, 17.91], [-4.24, -0.0, 19.94], [-2.12, -8.57, 21.64], [-0.0, -9.8, 24.75], [-4.24, -0.0, 26.45], [-2.12, -8.57, 28.48], [-0.0, -9.8, 30.14], [-4.24, -0.0, 31.86], [-2.12, -8.57, 33.58], [-0.0, -9.82, 35.2], [-2.13, -11.02, 37.26], [-2.04, -8.49, 39.03], [-4.24, -9.8, 7.43], [-6.36, -11.02, 9.14], [-6.36, -8.57, 11.15], [-4.24, -9.8, 12.81], [0.0, 0.0, 14.53], [-6.36, -8.57, 16.25], [-4.24, -9.8, 17.91], [0.0, 0.0, 19.94], [-6.36, -8.57, 21.64], [-4.24, -9.8, 24.75], [0.0, 0.0, 26.45], [-6.36, -8.57, 28.48], [-4.24, -9.8, 30.14], [0.0, 0.0, 31.86], [-6.36, -8.57, 33.58], [-4.26, -9.75, 35.2], [2.1, -11.01, 37.21], [-6.47, -8.65, 38.96], [0.99, -9.15, 53.05], [-3.25, -0.34, 51.73], [-6.44, -10.26, 51.92], [-1.36, -0.62, 51.88], [-3.03, -2.26, 51.87], [0.99, -9.16, 50.61], [-3.25, -0.33, 49.86], [0.99, -9.16, 48.67], [-2.19, -1.44, 48.62], [-3.47, -2.82, 48.65], [-0.91, -0.06, 48.64], [-3.25, -0.34, 47.39], [0.99, -9.16, 46.7], [-3.25, -0.33, 45.44], [-6.44, -10.26, 45.46], [-1.35, -0.62, 45.45], [-3.03, -2.26, 45.46], [0.99, -9.15, 44.2], [-3.26, -0.33, 43.51], [0.99, -9.16, 42.31], [-2.2, -1.45, 42.24], [-3.49, -2.83, 42.22], [-0.91, -0.06, 42.22], [-3.27, -0.36, 41.06], [-1.13, -6.94, 53.05], [-3.25, -9.16, 51.73], [-0.07, -8.05, 51.92], [-1.36, -9.44, 51.88], [-5.15, -0.06, 51.87], [-1.13, -6.95, 50.61], [-3.25, -9.15, 49.86], [-1.13, -6.95, 48.67], [-2.19, -10.26, 48.62], [-5.59, -0.62, 48.65], [-0.91, -8.88, 48.64], [-3.25, -9.16, 47.39], [-1.13, -6.95, 46.7], [-3.25, -9.15, 45.44], [-0.07, -8.05, 45.45], [-1.35, -9.43, 45.45], [-5.16, -0.06, 45.46], [-1.12, -6.94, 44.21], [-3.26, -9.16, 43.5], [-1.14, -6.97, 42.33], [-2.21, -10.27, 42.22], [-5.6, -0.64, 42.28], [-0.92, -8.88, 42.21], [-3.32, -9.24, 40.98], [-7.5, -0.33, 53.05], [-1.13, -2.54, 51.73], [-6.44, -1.44, 51.92], [-7.72, -2.83, 51.88], [-0.91, -4.46, 51.87], [-7.5, -0.34, 50.61], [-1.13, -2.54, 49.86], [-7.5, -0.34, 48.67], [-0.07, -3.65, 48.62], [-1.35, -5.03, 48.65], [-7.28, -2.26, 48.64], [-1.13, -2.54, 47.39], [-7.49, -0.34, 46.7], [-1.13, -2.54, 45.45], [-6.43, -1.44, 45.47], [-7.71, -2.82, 45.45], [-0.91, -4.47, 45.46], [-7.5, -0.33, 44.24], [-1.15, -2.56, 43.51], [-7.5, -0.34, 42.36], [-0.08, -3.64, 42.23], [-1.35, -5.04, 42.17], [-7.28, -2.26, 42.3], [-1.12, -2.54, 41.05], [-5.37, -2.53, 53.05], [-7.5, -4.75, 51.73], [-4.32, -3.64, 51.92], [-5.6, -5.03, 51.88], [1.22, -6.67, 51.87], [-5.38, -2.54, 50.61], [-7.49, -4.74, 49.86], [-5.37, -2.54, 48.67], [-6.43, -5.85, 48.62], [0.77, -7.23, 48.65], [-5.16, -4.47, 48.64], [-7.5, -4.75, 47.39], [-5.37, -2.54, 46.7], [-7.49, -4.75, 45.44], [-4.3, -3.65, 45.46], [-5.59, -5.03, 45.44], [1.21, -6.68, 45.45], [-5.37, -2.54, 44.24], [-7.51, -4.77, 43.5], [-5.38, -2.55, 42.37], [-6.44, -5.85, 42.21], [0.75, -7.24, 42.16], [-5.15, -4.47, 42.28], [-7.4, -4.62, 41.02], [-3.25, -4.74, 53.05], [-5.37, -6.95, 51.73], [-2.2, -5.85, 51.92], [-3.48, -7.24, 51.88], [-5.15, -8.87, 51.87], [-3.26, -4.75, 50.61], [-5.37, -6.95, 49.86], [-3.25, -4.75, 48.67], [-4.31, -8.06, 48.62], [-5.59, -9.43, 48.65], [-3.03, -6.67, 48.64], [-5.37, -6.95, 47.39], [-3.25, -4.75, 46.7], [-5.37, -6.95, 45.43], [-2.19, -5.85, 45.45], [-3.47, -7.23, 45.44], [-5.16, -8.88, 45.45], [-3.23, -4.74, 44.2], [-5.38, -6.97, 43.49], [-3.26, -4.76, 42.3], [-4.33, -8.06, 42.2], [-5.61, -9.45, 42.22], [-3.03, -6.68, 42.2], [-5.36, -6.92, 41.02]], "relaxed_positions_A": [[-2.12, -6.12, 7.43], [-4.24, -7.35, 9.14], [-4.24, -4.9, 11.15], [-2.12, -6.12, 12.81], [-4.24, -7.35, 14.53], [-4.24, -4.9, 16.25], [-2.12, -6.12, 17.91], [-4.24, -7.35, 19.94], [-4.24, -4.9, 21.64], [-2.12, -6.12, 24.75], [-4.24, -7.35, 26.45], [-4.24, -4.9, 28.48], [-2.12, -6.12, 30.14], [-4.24, -7.35, 31.86], [-4.24, -4.9, 33.58], [-2.16, -6.19, 35.24], [-4.18, -7.31, 37.43], [-4.05, -4.89, 39.2], [-4.24, -2.45, 7.43], [-6.36, -3.67, 9.14], [-6.36, -1.22, 11.15], [-4.24, -2.45, 12.81], [-6.36, -3.67, 14.53], [-6.36, -1.22, 16.25], [-4.24, -2.45, 17.91], [-6.36, -3.67, 19.94], [-6.36, -1.22, 21.64], [-4.24, -2.45, 24.75], [-6.36, -3.67, 26.45], [-6.36, -1.22, 28.48], [-4.24, -2.45, 30.14], [-6.36, -3.67, 31.86], [-6.36, -1.22, 33.58], [-4.23, -2.44, 35.25], [-6.42, -3.63, 37.32], [-6.39, -1.23, 39.06], [-6.36, -6.12, 7.43], [0.01, -7.35, 9.14], [0.0, -4.9, 11.15], [-6.36, -6.12, 12.81], [0.0, -7.35, 14.53], [0.0, -4.9, 16.25], [-6.36, -6.12, 17.91], [0.0, -7.35, 19.94], [0.0, -4.9, 21.64], [-6.36, -6.12, 24.75], [0.0, -7.35, 26.45], [0.0, -4.9, 28.48], [-6.36, -6.12, 30.14], [0.0, -7.35, 31.86], [0.0, -4.9, 33.58], [-6.31, -6.11, 35.21], [0.0, -7.37, 37.2], [-0.0, -4.99, 38.93], [0.0, -2.45, 7.43], [-2.12, -3.67, 9.14], [-2.12, -1.22, 11.15], [0.0, -2.45, 12.81], [-2.12, -3.67, 14.53], [-2.12, -1.22, 16.25], [0.0, -2.45, 17.91], [-2.12, -3.67, 19.94], [-2.12, -1.22, 21.64], [0.0, -2.45, 24.75], [-2.12, -3.67, 26.45], [-2.12, -1.22, 28.48], [0.0, -2.45, 30.14], [-2.12, -3.67, 31.86], [-2.12, -1.22, 33.58], [0.08, -2.51, 35.3], [-2.14, -3.73, 37.28], [-2.12, -1.26, 38.8], [0.0, -9.8, 7.43], [-2.12, -11.02, 9.14], [-2.12, -8.57, 11.15], [0.0, -9.8, 12.81], [-4.24, 0.0, 14.53], [-2.12, -8.57, 16.25], [0.0, -9.8, 17.91], [-4.24, 0.0, 19.94], [-2.12, -8.57, 21.64], [0.0, -9.8, 24.75], [-4.24, 0.0, 26.45], [-2.12, -8.57, 28.48], [0.0, -9.8, 30.14], [-4.24, 0.0, 31.86], [-2.12, -8.57, 33.58], [0.0, -9.85, 35.23], [-2.12, -11.03, 37.26], [-1.99, -8.5, 38.99], [-4.24, -9.8, 7.43], [-6.36, -11.02, 9.14], [-6.36, -8.57, 11.15], [-4.24, -9.8, 12.81], [0.0, 0.0, 14.53], [-6.36, -8.57, 16.25], [-4.24, -9.8, 17.91], [0.0, 0.0, 19.94], [-6.36, -8.57, 21.64], [-4.24, -9.8, 24.75], [0.0, 0.0, 26.45], [-6.36, -8.57, 28.48], [-4.24, -9.8, 30.14], [0.0, 0.0, 31.86], [-6.36, -8.57, 33.58], [-4.25, -9.75, 35.23], [2.09, -10.98, 37.24], [-6.49, -8.65, 39.05], [0.97, -9.15, 53.04], [-3.27, -0.34, 51.73], [-6.46, -10.26, 51.91], [-1.37, -0.62, 51.88], [-3.04, -2.26, 51.87], [0.97, -9.16, 50.61], [-3.27, -0.34, 49.85], [0.97, -9.16, 48.66], [-2.21, -1.44, 48.62], [-3.49, -2.82, 48.64], [-0.93, -0.06, 48.64], [-3.27, -0.34, 47.38], [0.98, -9.16, 46.7], [-3.28, -0.33, 45.42], [-6.46, -10.26, 45.46], [-1.37, -0.61, 45.43], [-3.05, -2.26, 45.44], [0.95, -9.17, 44.19], [-3.31, -0.33, 43.49], [0.96, -9.17, 42.29], [-2.26, -1.46, 42.24], [-3.53, -2.85, 42.19], [-0.95, -0.08, 42.22], [-3.34, -0.33, 41.13], [-1.15, -6.95, 53.04], [-3.27, -9.16, 51.73], [-0.09, -8.06, 51.91], [-1.37, -9.44, 51.88], [-5.17, -0.06, 51.87], [-1.15, -6.96, 50.61], [-3.27, -9.16, 49.85], [-1.15, -6.95, 48.66], [-2.21, -10.26, 48.62], [-5.61, -0.62, 48.64], [-0.93, -8.88, 48.64], [-3.27, -9.16, 47.38], [-1.14, -6.95, 46.7], [-3.27, -9.16, 45.45], [-0.08, -8.06, 45.45], [-1.36, -9.43, 45.45], [-5.18, -0.06, 45.46], [-1.14, -6.95, 44.22], [-3.28, -9.17, 43.54], [-1.16, -6.98, 42.35], [-2.31, -10.22, 42.18], [-5.65, -0.64, 42.29], [-0.95, -8.89, 42.17], [-3.4, -9.3, 40.84], [-7.51, -0.33, 53.04], [-1.15, -2.55, 51.73], [-6.46, -1.44, 51.91], [-7.74, -2.83, 51.88], [-0.92, -4.47, 51.87], [-7.52, -0.34, 50.61], [-1.14, -2.54, 49.85], [-7.51, -0.34, 48.66], [-0.09, -3.65, 48.62], [-1.37, -5.03, 48.64], [-7.29, -2.27, 48.64], [-1.15, -2.54, 47.38], [-7.51, -0.34, 46.7], [-1.15, -2.54, 45.43], [-6.45, -1.44, 45.47], [-7.73, -2.82, 45.43], [-0.93, -4.47, 45.44], [-7.53, -0.34, 44.24], [-1.19, -2.55, 43.5], [-7.54, -0.37, 42.37], [-0.11, -3.67, 42.22], [-1.38, -5.05, 42.12], [-7.31, -2.29, 42.32], [-1.15, -2.53, 41.07], [-5.39, -2.54, 53.04], [-7.51, -4.75, 51.73], [-4.33, -3.65, 51.91], [-5.62, -5.03, 51.88], [1.2, -6.67, 51.87], [-5.39, -2.55, 50.61], [-7.51, -4.75, 49.85], [-5.39, -2.54, 48.66], [-6.45, -5.85, 48.62], [0.76, -7.23, 48.64], [-5.17, -4.47, 48.64], [-7.51, -4.75, 47.38], [-5.39, -2.54, 46.7], [-7.51, -4.75, 45.42], [-4.32, -3.65, 45.45], [-5.6, -5.03, 45.42], [1.2, -6.69, 45.42], [-5.38, -2.55, 44.24], [-7.53, -4.78, 43.5], [-5.42, -2.56, 42.37], [-6.46, -5.88, 42.2], [0.74, -7.24, 42.17], [-5.18, -4.49, 42.28], [-7.4, -4.62, 41.01], [-3.27, -4.74, 53.04], [-5.39, -6.96, 51.73], [-2.21, -5.85, 51.91], [-3.5, -7.24, 51.88], [-5.17, -8.88, 51.87], [-3.27, -4.75, 50.61], [-5.39, -6.95, 49.85], [-3.27, -4.75, 48.66], [-4.33, -8.06, 48.62], [-5.61, -9.44, 48.64], [-3.05, -6.68, 48.64], [-5.39, -6.95, 47.38], [-3.27, -4.75, 46.7], [-5.38, -6.96, 45.41], [-2.21, -5.84, 45.45], [-3.48, -7.22, 45.44], [-5.18, -8.88, 45.44], [-3.24, -4.75, 44.17], [-5.39, -6.98, 43.46], [-3.29, -4.79, 42.24], [-4.3, -8.13, 42.17], [-5.64, -9.47, 42.25], [-3.05, -6.71, 42.19], [-5.35, -6.97, 41.07]], "largest_force_eV_per_A": 0.026}, "notes_on_the_results": {"warnings": ["The Fermi level has reached r²SCAN's own valence band, whose carriers hold it back, so the barriers are less sure. The edges are read just behind the relaxed atoms.", "A negative barrier's size isn't reliable, since the edges were corrected after the charge had settled, and the k-mesh misses the band's extremum. It means that there is little or no barrier, and that the other is about the gap."]}, "run_times": ["structure search with the learned potential PET-MAD and D3 (228 atoms): 369 s on 16 vCPUs (AMD EPYC).", "r²SCAN+rVV10 potentials and edges of a bulk crystal in our DFT code (9 atoms): 9 s on 16 vCPUs (AMD EPYC).", "HSE06 band edges of a bulk crystal in our DFT code (9 atoms): 17 s on 16 vCPUs (AMD EPYC).", "r²SCAN+rVV10 relaxation of a slab in our DFT code, 3 runs (108 to 228 atoms): 64 to 1,915 s each on 16 vCPUs (AMD EPYC, Intel Xeon).", "r²SCAN+rVV10 single point of a slab in our DFT code (228 atoms): 1,061 s on 60 vCPUs (Intel Xeon).", "r²SCAN+rVV10 single point of a slab in our DFT code, 2 runs (108 to 120 atoms): 161 to 249 s each on 16 vCPUs (AMD EPYC, Intel Xeon)."]}